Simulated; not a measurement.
{"material": "Fm-3m NdN(100) on Pnma Cs₂S(100)", "family": "junctions of semiconductors and insulators", "design": {"substrate": "Cs2S", "film": "NdN", "fit": 1}, "method": "One abrupt interface between two stoichiometric slabs in vacuum, at 0 K, with the film strained to the substrate. Indices are on the axes of each space group's standard setting. Each crystal was relaxed beforehand in r²SCAN+rVV10 in VASP. The learned potential PET-MAD ranked its faces and endings, and with D3 chose the arrangement, and but for magnetic metals and some other magnets set the film's thinning and inner displacements and each slab's far face, which DFT holds as they are. r²SCAN+rVV10 in our DFT code (PAW, 480 eV, dipole correction) relaxed up to 6 Å on each side of the interface, and the same atoms of each slab alone, for up to three pairs of endings. The values are those of the pair with the highest work of separation less the cost of its two cuts, which is the potential's less what the bare slabs gain in DFT. Band edges are those of the unstrained bulk crystals in HSE06, plus any spin–orbit shift from r²SCAN in VASP, lined up by the atoms' potentials in each slab's middle, and followed to the interface along any field there.", "check_against_measurements": {"summary": "The valence offsets were compared with published measurements on 103 pairs, whatever face was measured, and the conduction offsets on 40, many of them derived from measured gaps. They were 0.91 and 0.93 eV off (root mean square). Half of the valence offsets were within 0.38 eV, but 19 missed by over 1 eV, and the worst by 3.9 eV. Sorted afterwards, those with a face that is said to be made neutral by a partly filled plane, or with a warning of a field, did no better than predicting no change, and those with a gap of over 6 eV were about 1.2 eV off. The work and the dipole are unchecked. About a fifth of the library was added after this comparison: most of its magnets, ordered alloys and semimetals, every crystal of over 24 atoms, and those with Pr, Nd or a noble gas.", "properties": {"valence offset": {"bar": "missed, with a mean error in a change of 0.92 eV, against a bar of 0.35 and 1.76 for predicting no change", "least_change_taken_as_resolved": "0.95 eV"}, "conduction offset": {"bar": "missed, with a mean error in a change of 0.70 eV, against a bar of 0.35 and 1.42 for predicting no change", "least_change_taken_as_resolved": "0.95 eV"}}}, "warnings": ["The 4f electrons of Nd are held in the core, as for a trivalent atom, by pslibrary's PAW files with an added f projector that was set by agreement with VASP.", "In real NdN, 4f levels can lie inside this gap, which may then be narrower, and neither code has them.", "Nothing tests how far the two crystals would react in time, or whether this interface could be grown. Other faces, endings or oxygen contents can give very different values."], "substrate": {"formula": "Cs2S", "space_group": "Pnma", "lattice_lengths_A": [8.469, 5.354, 10.415], "face": "(100)", "cells_in_the_ending": 1, "outer_planes_before_relaxing": "Cs, Cs at 1.0 Å, S₂ at 1.9 Å, Cs at 2.8 Å", "on_the_relaxed_bare_face": "each element's outermost atom lies at a depth of 0.0 Å for Cs and 1.3 Å for S", "hse06_gap_eV": 3.22, "r2scan_rvv10_gap_without_spin_orbit_coupling_eV": 2.75, "spin_orbit_coupling_included": true, "bare_ionisation_energy_eV": 2.93, "bare_electron_affinity_eV": -0.29}, "film": {"formula": "NdN", "space_group": "Fm-3m", "lattice_lengths_A": [5.144, 5.144, 5.144], "face": "(100)", "cells_in_the_ending": 1, "outer_planes_before_relaxing": "NdN, NdN at 2.6 Å", "on_the_relaxed_bare_face": "each element's outermost atom lies at a depth of 0.0 Å for Nd and 0.1 Å for N", "note": "The lattice lengths are the unstrained crystal's, and the bare levels the strained film's.", "hse06_gap_eV": 0.5, "r2scan_rvv10_gap_without_spin_orbit_coupling_eV": 0.09, "spin_orbit_coupling_included": true, "bare_ionisation_energy_eV": 3.92, "bare_electron_affinity_eV": 3.42}, "fit": "4 cells of NdN(100) on 1 of Cs₂S(100), with [001] along [010], in 55.8 Å² and 102 atoms; the film is strained by +4.1% and +1.2% in the plane and −1.2% along its normal", "values": {"valence_offset_eV": 0.92, "conduction_offset_eV": -1.8, "work_of_separation_J_per_m2": 0.31, "shortest_distance_across_A": 3.08, "interface_dipole_eV": 1.91, "alignment": "straddling (type I), with the lower conduction edge in NdN and the higher valence edge in NdN"}, "standard_errors": {}, "definitions": {"valence_offset_eV": "The film's valence edge less the substrate's.", "conduction_offset_eV": "The film's conduction edge less the substrate's.", "work_of_separation_J_per_m2": "The energy to part the interface into two relaxed slabs, with the film still strained.", "shortest_distance_across_A": "The shortest distance between an atom of the substrate and one of the film.", "interface_dipole_eV": "How far joining raises the film's levels against the substrate's, from where a common vacuum level puts them."}, "search": ["the learned potential PET-MAD, with D3's dispersion, relaxed 32 placings of 2 pairs of endings, and has a work of separation of 0.35 J/m² for this one", "Cs₂S ends, before relaxing and in one cell of its face, in Cs, Cs at 1.0 Å, S₂ at 1.9 Å, Cs at 2.8 Å", "NdN ends, before relaxing and in one cell of its face, in NdN, NdN at 2.6 Å", "the potential has no spin, and was given La in place of Nd"], "other_endings": ["in the same DFT with Cs₂S ending in Cs, Cs at 1.5 Å, S₂ at 2.3 Å, which ranks 0.11 J/m² behind: valence offset −0.69 eV, conduction offset −3.41 eV, dipole +0.88 eV and work of separation 0.23 J/m², with a bare ionisation energy of 2.35 eV for Cs₂S and N–Cs nearest across (its joined cell's furthest atom, of Cs, moved 0.96 Å; less sure, for charge in r²SCAN's own bands and states deep in a bare slab's gap)"], "bonding": "shortest distance across 3.08 Å (N–Cs, the film's atom first); contacts within 1.17 times their covalent radii and 0.7 Å of both atoms' shortest: N–Cs 3.6 per nm² at 3.08–3.33 Å, Nd–S 1.8 per nm² at 3.15 Å, Nd–Cs 3.6 per nm² at 3.64–3.78 Å", "structure": {"cell_A": [[5.354, 0.0, 0.0], [0.0, 10.415, 0.0], [0.0, 0.0, 57.6]], "symbols": "Cs Cs S S Cs Cs Cs Cs S S Cs Cs Cs Cs S S Cs Cs Cs Cs S S Cs Cs Cs Cs S S Cs Cs Nd N Nd N Nd N Nd N Nd N Nd N Nd N Nd N Nd N Nd N Nd N Nd N Nd N Nd N Nd N Nd N Nd N Nd N Nd N Nd N Nd N Nd N Nd N Nd N Nd N Nd N Nd N Nd N Nd N Nd N Nd N Nd N Nd N Nd N Nd N Nd N", "substrate_atoms": 30, "positions_from_the_learned_potential_A": [[1.35, 7.26, 7.28], [1.33, 1.04, 7.61], [1.34, 4.09, 8.93], [4.01, 9.22, 8.68], [4.02, 5.87, 9.82], [4.02, 1.85, 10.63], [1.34, 8.66, 11.17], [1.34, 4.43, 12.35], [1.34, 1.16, 13.08], [4.02, 6.37, 13.21], [4.02, 9.66, 14.01], [4.02, 3.38, 15.04], [1.34, 7.03, 15.48], [1.34, 0.76, 16.52], [1.34, 4.05, 17.31], [4.02, 9.26, 17.45], [4.02, 5.97, 18.24], [4.02, 1.82, 19.28], [1.34, 8.59, 19.72], [1.34, 4.45, 20.75], [1.34, 1.16, 21.55], [4.02, 6.37, 21.68], [4.04, 9.67, 22.54], [4.0, 3.32, 23.3], [1.33, 6.96, 23.93], [1.42, 0.51, 25.15], [1.3, 4.05, 25.54], [4.15, 9.41, 26.38], [4.0, 6.15, 26.68], [4.03, 2.41, 26.93], [4.35, 9.55, 50.32], [1.67, 9.55, 50.22], [1.67, 9.55, 47.79], [4.34, 9.56, 47.88], [4.35, 9.55, 45.17], [1.67, 9.55, 45.17], [1.67, 9.55, 42.63], [4.35, 9.55, 42.63], [4.35, 9.55, 40.09], [1.67, 9.55, 40.09], [1.67, 9.55, 37.55], [4.35, 9.55, 37.55], [4.35, 9.55, 35.01], [1.67, 9.55, 35.01], [1.65, 9.54, 32.35], [4.37, 9.55, 32.37], [4.27, 9.54, 29.53], [1.84, 9.57, 29.93], [4.35, 4.35, 50.32], [1.67, 4.34, 50.22], [1.67, 4.35, 47.79], [4.34, 4.35, 47.88], [4.35, 4.35, 45.17], [1.67, 4.35, 45.17], [1.67, 4.35, 42.63], [4.35, 4.35, 42.63], [4.35, 4.35, 40.09], [1.67, 4.35, 40.09], [1.67, 4.35, 37.55], [4.35, 4.35, 37.55], [4.35, 4.35, 35.01], [1.67, 4.35, 35.01], [1.67, 4.35, 32.42], [4.35, 4.36, 32.36], [4.33, 4.36, 30.0], [1.85, 4.36, 29.97], [1.67, 1.74, 50.32], [4.35, 1.74, 50.22], [4.35, 1.74, 47.79], [1.66, 1.75, 47.88], [1.67, 1.74, 45.17], [4.35, 1.74, 45.17], [4.35, 1.74, 42.63], [1.67, 1.74, 42.63], [1.67, 1.74, 40.09], [4.35, 1.74, 40.09], [4.35, 1.74, 37.55], [1.67, 1.74, 37.55], [1.67, 1.74, 35.01], [4.35, 1.74, 35.01], [4.33, 1.66, 32.38], [1.67, 1.75, 32.29], [1.63, 1.74, 29.89], [4.47, 1.73, 29.91], [1.67, 6.95, 50.32], [4.35, 6.95, 50.22], [4.35, 6.95, 47.79], [1.66, 6.95, 47.88], [1.67, 6.95, 45.17], [4.35, 6.95, 45.17], [4.35, 6.95, 42.63], [1.67, 6.95, 42.63], [1.67, 6.95, 40.09], [4.35, 6.95, 40.09], [4.35, 6.95, 37.55], [1.67, 6.95, 37.55], [1.67, 6.95, 35.01], [4.35, 6.95, 35.01], [4.34, 7.03, 32.37], [1.65, 6.95, 32.27], [1.63, 6.95, 29.85], [4.45, 6.94, 29.89]], "relaxed_positions_A": [[1.35, 7.26, 7.28], [1.33, 1.04, 7.61], [1.34, 4.09, 8.93], [4.01, 9.22, 8.68], [4.02, 5.87, 9.82], [4.02, 1.85, 10.63], [1.34, 8.66, 11.17], [1.34, 4.43, 12.35], [1.34, 1.16, 13.08], [4.02, 6.37, 13.21], [4.02, 9.66, 14.01], [4.02, 3.38, 15.04], [1.34, 7.03, 15.48], [1.34, 0.76, 16.52], [1.34, 4.05, 17.31], [4.02, 9.26, 17.45], [4.02, 5.97, 18.24], [4.02, 1.82, 19.28], [1.34, 8.59, 19.72], [1.34, 4.45, 20.75], [1.34, 1.16, 21.55], [4.02, 6.37, 21.68], [4.03, 9.68, 22.6], [4.0, 3.32, 23.29], [1.32, 6.97, 23.93], [1.42, 0.53, 25.15], [1.3, 4.05, 25.47], [4.16, 9.44, 26.42], [4.0, 6.17, 26.69], [4.03, 2.41, 26.94], [4.34, 9.55, 50.19], [1.67, 9.55, 50.09], [1.67, 9.55, 47.66], [4.34, 9.56, 47.75], [4.34, 9.55, 45.04], [1.67, 9.55, 45.04], [1.67, 9.55, 42.5], [4.34, 9.55, 42.5], [4.34, 9.55, 39.96], [1.67, 9.55, 39.96], [1.67, 9.55, 37.41], [4.34, 9.55, 37.41], [4.34, 9.55, 34.87], [1.67, 9.55, 34.87], [1.62, 9.54, 32.3], [4.4, 9.55, 32.33], [4.23, 9.53, 29.57], [1.88, 9.58, 29.92], [4.34, 4.35, 50.19], [1.67, 4.34, 50.09], [1.67, 4.35, 47.66], [4.34, 4.35, 47.75], [4.34, 4.35, 45.04], [1.67, 4.35, 45.04], [1.67, 4.35, 42.5], [4.34, 4.35, 42.5], [4.34, 4.35, 39.96], [1.67, 4.35, 39.96], [1.67, 4.35, 37.41], [4.34, 4.35, 37.41], [4.34, 4.35, 34.87], [1.67, 4.35, 34.87], [1.63, 4.35, 32.35], [4.36, 4.35, 32.32], [4.29, 4.36, 30.0], [1.87, 4.37, 29.97], [1.67, 1.74, 50.19], [4.35, 1.74, 50.09], [4.35, 1.74, 47.66], [1.66, 1.75, 47.75], [1.67, 1.74, 45.04], [4.34, 1.74, 45.04], [4.34, 1.74, 42.5], [1.67, 1.74, 42.5], [1.67, 1.74, 39.96], [4.34, 1.74, 39.96], [4.34, 1.74, 37.41], [1.67, 1.74, 37.41], [1.67, 1.74, 34.87], [4.34, 1.74, 34.87], [4.3, 1.66, 32.31], [1.67, 1.73, 32.27], [1.59, 1.73, 29.9], [4.52, 1.75, 29.9], [1.67, 6.95, 50.19], [4.35, 6.95, 50.09], [4.35, 6.95, 47.66], [1.66, 6.95, 47.75], [1.67, 6.95, 45.04], [4.34, 6.95, 45.04], [4.34, 6.95, 42.5], [1.67, 6.95, 42.5], [1.67, 6.95, 39.96], [4.34, 6.95, 39.96], [4.34, 6.95, 37.41], [1.67, 6.95, 37.41], [1.67, 6.95, 34.87], [4.34, 6.95, 34.87], [4.31, 7.03, 32.31], [1.66, 6.96, 32.26], [1.59, 6.94, 29.87], [4.5, 6.93, 29.89]], "largest_force_eV_per_A": 0.068}, "run_times": ["structure search with the learned potential PET-MAD and D3 (102 atoms): 186 s on 16 vCPUs (AMD EPYC).", "r²SCAN+rVV10 potentials and edges of a bulk crystal in our DFT code, 2 runs (2 to 12 atoms): 6 to 11 s each on 16 vCPUs (AMD EPYC, Intel Xeon).", "HSE06 band edges of a bulk crystal in our DFT code (12 atoms): 7 s on 16 vCPUs (AMD EPYC).", "HSE06 band edges of a bulk crystal in our DFT code (2 atoms): 11 s on 16 vCPUs (Intel Xeon).", "r²SCAN+rVV10 relaxation of a slab in our DFT code, 5 runs (30 to 102 atoms): 33 to 471 s each on 16 vCPUs (AMD EPYC).", "r²SCAN+rVV10 single point of a slab in our DFT code, 5 runs (30 to 102 atoms): 12 to 171 s each on 16 vCPUs (AMD EPYC)."]}